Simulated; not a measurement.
{"series": "Local modes of N_O–v_Ga in β-Ga₂O₃, by charge", "what_changes": "the charge", "about": "These values are gathered from the members' own records, and the series may have further members that aren't given here. A pair of members is compared in the methods that have both. The methods disagree on it if two put it in opposite orders, each by more than any stated margin, and it's otherwise too close to tell if one is within that margin. Signs are counted likewise. A percentage is null where the mean size is within the margin. Agreement between methods doesn't show that they're right.", "quantities": [{"quantity": "the harmonic wavenumber of the highest local vibrational mode of the defect's light atoms and their neighbours, in cm⁻¹", "methods_and_checks": ["Plane-wave PAW DFT in VASP, by finite displacements, in cells of 64 to 224 sites. Each method relaxes the defect itself, on one fixed lattice. A mode counts as local only outside the host's phonon bands, so a defect with none may still vibrate faster than one whose mode lies in a gap between them. Another method's value is for the mode that is highest in r²SCAN, though it may not be that method's own highest. It's r²SCAN's value times their ratio, which may be from a smaller cell or fewer k-points. A small v is a vacancy. For modes of heavier atoms, r²SCAN passed a check against 45 measured lines in semiconductors, with none in an oxide. It found no mode for one. Its harmonic values of the rest were 2.0% off on average and 9% at worst, and its changes between defects in one host were 8% off, with the right sign in 269 of the 270 that were over 3%. HSE06 was about 2% off, and PBEsol and RPBE 3 to 4% too low."], "members": [{"member": "+3", "note": "In r²SCAN it lies 31% above the host's phonon bands. The light atom with the largest share is N (74%), which is nearest to O at 1.34 Å and O at 1.34 Å. Its name may not fit its structure.", "r²SCAN": 1056.0, "HSE06": 1166.0, "PBEsol": 1054.0, "RPBE": 1004.0}, {"member": "+4", "note": "In r²SCAN it lies 74% above the host's phonon bands. The light atom with the largest share is N (70%), which is nearest to O at 1.24 Å and O at 1.26 Å. Its name may not fit its structure.", "r²SCAN": 1408.0, "HSE06": 1496.0, "PBEsol": 1394.0, "RPBE": 1382.0}], "agreement": {"margin": 10.0, "all methods": {"on_each_member's_sign": {"agree": 2, "disagree": 0}, "on_each_pair's_order": {"agree": 1, "disagree": 0}}, "HSE06 against r²SCAN": {"on_each_member's_sign": {"agree": 2, "disagree": 0}, "on_each_pair's_order": {"agree": 1, "disagree": 0}, "mean_difference": 99.0, "mean_absolute_difference_as_percent_of_the_mean_size": 8.0, "mean_absolute_difference_in_changes_between_members_as_percent_of_their_mean_size": 6.2}, "PBEsol against r²SCAN": {"on_each_member's_sign": {"agree": 2, "disagree": 0}, "on_each_pair's_order": {"agree": 1, "disagree": 0}, "mean_difference": -8.0, "mean_absolute_difference_as_percent_of_the_mean_size": 0.6, "mean_absolute_difference_in_changes_between_members_as_percent_of_their_mean_size": 3.4}, "RPBE against r²SCAN": {"on_each_member's_sign": {"agree": 2, "disagree": 0}, "on_each_pair's_order": {"agree": 1, "disagree": 0}, "mean_difference": -39.0, "mean_absolute_difference_as_percent_of_the_mean_size": 3.2, "mean_absolute_difference_in_changes_between_members_as_percent_of_their_mean_size": 7.4}}}]}